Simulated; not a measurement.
{"series": "Competing phases: perovskite ATiO₃ with 2 Sr for A and 2 Zr for Ti in 8 formula units, with its cations in a quasi-random order, stress-free", "what_changes": "A", "about": "These values are gathered from the members' own records, and the series may have further members that aren't given here. A pair of members is compared in the methods that have both. The methods disagree on it if two put it in opposite orders, each by more than any stated margin, and it's otherwise too close to tell if one is within that margin. Signs are counted likewise. A percentage is null where the mean size is within the margin. Agreement between methods doesn't show that they're right.", "quantities": [{"quantity": "its energy over the compounds into which it could split, in meV per formula unit", "methods_and_checks": ["DFT in VASP at 0 K, in small ordered cells, from structures that the learned potential PET-MAD proposed. Each functional has its own relaxations, but for HSE06, which is on the r²SCAN+rVV10 structures. For such cells it has no check against measurements. A doped cell is one arrangement in one shape of cell, either of which can decide the sign of a change."], "members": [{"member": "Ba", "note": "As the cell repeats, its added Sr and Zr atoms form endless rows of sites under 4 Å apart.", "r²SCAN+rVV10": 6.7, "PBEsol": 21.6, "LDA": 38.5, "HSE06": -6.6}, {"member": "Ca", "note": "As the cell repeats, its added Sr and Zr atoms form endless rows of sites under 4 Å apart. "}]}]}